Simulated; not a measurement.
{"property": "nucleation of a metal on a surface: a small cluster, flat against heaped", "metal": "Ru", "atoms": 4, "substrate": "bare GaN(10-10)", "series": ["Ru clusters on bare GaN(10-10), by the number of atoms", "Clusters of 4 atoms on bare GaN(10-10), by the metal", "Clusters of 4 Ru atoms, by the substrate"], "slab": "The slab was cut from the bulk crystal, with 4 bilayers and a bare, relaxed back. The lowest 2 are held. Its cell has 96 atoms.", "method": "Plane-wave PAW DFT, with a dipole correction, a 2×2 k-mesh and 0.03 eV of Gaussian smearing, from which the energies are extrapolated to none. r²SCAN+rVV10 (cutoff 510 eV) chose the structures. PBEsol (510 eV) and rev-vdW-DF2 (510 eV) relaxed those again wherever they give a value, with no wider search. All are on r²SCAN+rVV10's lattice. HSE06+D3(BJ) (510 eV) gives single points on r²SCAN+rVV10's structures. In the DFT code each final energy had a search for lower electronic states with collinear spins, which doesn't try every magnetic order. There is no spin–orbit, zero-point or thermal term, and no vibrations were calculated. The free atom is in each method's lowest state, which needn't be the real atom's.", "search": "The learned potentials PET-MAD-S v1.6.0 and PET-OMat-S v1.0.0 (with D3) and a third one relaxed 530 random, grown and altered starts, and any that split or came within 4.3 Å of its periodic image was dropped. r²SCAN+rVV10 at 450 eV on a 1×1 k-mesh shifted off Γ began to relax 20 of their low structures, and went on with 7, of which 4 had the full settings. A potential also chose some of the relaxations' steps, but every structure here ends on DFT's own forces (at most 0.06 eV/Å, or 0.08 in the other relaxed methods).", "definitions": "A cluster is heaped if an atom sits on top of others, or stands over 1.2 Å above one and clearly further from the slab, so an upright one counts. Any other is called flat, and can be tilted, puckered or even three-dimensional. Either may be a saddle. One under which a bond of the slab has parted counts apart, as reacted. Reactions, alloying and defects weren't searched for. But for their difference, the energies are of the lower of flat and heaped, and a positive binding is a gain.", "known_errors": "This method missed our own marks against measurements. In r²SCAN+rVV10, dimers' binding on metals had a median error of 47% (0.09 eV; always guessing the measured median gives 34%), too strong in 6 of 14, with the right sign in 10 of 11 changes over 0.1 eV. Lone atoms' binding, nearly all on metals, had a median error of 26% (0.53 eV; always guessing the measured median gives 15%), too strong in 21 of 26, with the right sign in 48 of 62 changes over 0.1 eV. Whether the flat cluster of six is the lower gave the observed wetting in 50 of 59 pairs, and wrongly said 'wets' in 9 and 'does not wet' in 0, while guessing that metals alone are wetted gets 50. No nitride, silica or passivated face was among these. A search of twice the effort from another seed, on 25 random pairs of this sort, ended over 0.1 eV lower for 8 of 129 structures and as much higher for 1 (by at most 1.2 eV, or 11% of that one's binding against free atoms). It found 6 forms that the first hadn't, and missed 3. With a denser mesh (and a metal one layer thicker) or a wider sheet, the binding per atom of 12 clusters of four against free atoms moved by at most 0.09 eV (2%). Heaped less flat moved by at most 0.11 eV (10% of its mean size), but for one case whose new search missed the lowest heap, by 2.0 eV.", "doubts": ["Some of these results are doubtful; see the notes after them."], "energies_eV": {"heaped less flat, for the whole cluster (positive if flat is lower)": {"r²SCAN+rVV10": 0.4, "PBEsol": 0.91, "rev-vdW-DF2": 0.85, "HSE06+D3(BJ)": -0.2}, "binding per atom, against lone adatoms": {"r²SCAN+rVV10": 1.38, "PBEsol": 1.65, "rev-vdW-DF2": 1.6, "HSE06+D3(BJ)": 1.08}, "binding of the last atom, against a lone adatom": {"r²SCAN+rVV10": 2.03, "PBEsol": 3.06, "rev-vdW-DF2": 2.94}, "energy per atom over the bulk metal": {"r²SCAN+rVV10": 2.31, "PBEsol": 2.46, "rev-vdW-DF2": 2.25}, "binding per atom, against free atoms": {"r²SCAN+rVV10": 4.36, "PBEsol": 5.31, "rev-vdW-DF2": 4.91, "HSE06+D3(BJ)": 3.84}, "binding against two clusters, of 2 and 2 atoms": {"r²SCAN+rVV10": 1.14, "PBEsol": 1.77, "rev-vdW-DF2": 1.42, "HSE06+D3(BJ)": 0.71}}, "agreement_on_the_sign": {"heaped less flat, for the whole cluster (positive if flat is lower)": "the methods disagree", "binding per atom, against lone adatoms": "all 4 methods agree"}, "changes_of_form": ["The methods' values for the heaped cluster are of unlike magnetic states, whose atoms' moments sum to 7.8 μB in r²SCAN+rVV10, 3.8 μB in PBEsol, 1.9 μB in rev-vdW-DF2 and 7.9 μB in HSE06+D3(BJ)."], "reacted_over_the_lowest_intact_in_r²SCAN+rVV10_eV": 0.02, "structures_in_r²SCAN+rVV10": {"surface_cell_ang": [[10.85, 0.0], [-4.94, 9.09]], "flat": {"shape": "planar", "raised_atoms": 0, "distances_between_neighbours_ang": [2.24, 2.24, 2.27, 2.28, 3.19, 3.2], "each_atom's_nearest_in_the_slab_ang": ["Ga 2.51", "N 1.96", "Ga 2.49", "N 1.98"], "heights_over_the_clean_slab's_highest_atom_but_H_ang": [2.48, 1.81, 2.47, 1.83], "largest_move_of_a_slab_atom_but_H_ang": 0.36, "bader_charge_e": 0.34, "atoms'_Hirshfeld_moments_muB": [0.9, -0.3, 0.3, -0.8], "moment_of_the_cell_muB": 0.0, "highest_filled_and_lowest_empty_level_on_the_mesh_from_the_vacuum_eV": [-4.5, -3.81], "binding_within_the_cluster_lifted_off_and_frozen_eV": 10.32, "binding_of_that_frozen_cluster_to_the_slab_eV": 7.14, "distance_to_its_periodic_image_ang": 7.9, "atoms_from_its_middle_ang": ["Ru -1.50 0.46 0.33", "Ru 1.49 -0.45 -0.34", "Ru 0.50 1.48 0.32", "Ru -0.49 -1.49 -0.32"], "nearest_slab_atoms_ang": ["N 2.14 -0.64 -2.17", "N -0.64 -2.15 -2.17", "Ga 0.50 2.27 -2.04", "Ga -2.18 0.81 -2.06", "Ga 0.40 -0.75 -3.10", "Ga 3.05 -2.30 -2.32", "Ga 0.26 -3.80 -2.34", "Ga -2.42 -2.32 -2.98"]}, "heaped": {"shape": "three-dimensional", "raised_atoms": 1, "distances_between_neighbours_ang": [2.29, 2.35, 2.51, 2.52, 2.92, 2.92], "each_atom's_nearest_in_the_slab_ang": ["N 2.14", "Ga 4.03", "Ga 2.57, Ga 2.58, N 2.64, N 2.67", "N 2.14"], "heights_over_the_clean_slab's_highest_atom_but_H_ang": [1.72, 3.66, 1.91, 1.72], "largest_move_of_a_slab_atom_but_H_ang": 0.32, "bader_charge_e": 0.47, "atoms'_Hirshfeld_moments_muB": [1.6, 2.4, 2.3, 1.6], "moment_of_the_cell_muB": 8.0, "highest_filled_and_lowest_empty_level_on_the_mesh_from_the_vacuum_eV": [-4.2, -3.51], "binding_within_the_cluster_lifted_off_and_frozen_eV": 9.81, "binding_of_that_frozen_cluster_to_the_slab_eV": 7.24, "distance_to_its_periodic_image_ang": 7.7, "atoms_from_its_middle_ang": ["Ru 1.46 -0.29 -0.53", "Ru -0.07 0.15 1.41", "Ru -0.84 1.52 -0.34", "Ru -0.55 -1.38 -0.53"], "nearest_slab_atoms_ang": ["N -0.32 -2.72 -2.19", "N 2.47 -1.20 -2.19", "Ga -1.78 0.09 -2.25", "Ga 0.90 1.55 -2.25", "N -2.70 1.77 -2.19", "N 0.00 3.24 -2.20", "Ga 0.77 -1.39 -3.17", "Ga -1.65 3.05 -3.08", "N -0.14 0.27 -3.32", "Ga -2.05 -2.96 -3.08", "Ga 3.62 0.12 -3.07"]}, "reacted": {"shape": "planar", "distances_between_neighbours_ang": [2.21, 2.27, 2.56, 2.57], "each_atom's_nearest_in_the_slab_ang": ["N 1.93", "N 1.98", "N 1.93", "N 1.98"], "heights_over_the_clean_slab's_highest_atom_but_H_ang": [1.66, 1.86, 1.65, 1.86], "slab_bonds_parted": {"Ga–Ga": 4, "Ga–N": 2}, "largest_move_of_a_slab_atom_but_H_ang": 1.11, "bader_charge_e": 0.59, "atoms'_Hirshfeld_moments_muB": [0.6, -0.5, 0.6, -0.8], "moment_of_the_cell_muB": 0.0, "highest_filled_and_lowest_empty_level_on_the_mesh_from_the_vacuum_eV": [-4.22, -3.87], "distance_to_its_periodic_image_ang": 7.7, "atoms_from_its_middle_ang": ["Ru 1.58 -0.59 -0.10", "Ru -1.61 0.58 0.10", "Ru -0.35 -1.65 -0.11", "Ru 0.39 1.66 0.10"], "nearest_slab_atoms_ang": ["N -1.33 -0.64 -1.43", "N 1.26 0.77 -1.43", "Ga 0.16 -3.56 -1.54", "Ga 2.89 -2.06 -1.54", "Ga -2.81 1.88 -1.68", "Ga -0.05 3.37 -1.69", "Ga -0.22 0.39 -2.67", "N -1.14 2.09 -2.75", "N 1.51 -2.78 -2.71"]}}, "states_in_HSE06+D3(BJ)": {"flat": {"moment_of_the_cell_muB": 0.0, "highest_filled_and_lowest_empty_level_on_the_mesh_from_the_vacuum_eV": [-4.63, -3.24]}, "heaped": {"moment_of_the_cell_muB": 8.0, "highest_filled_and_lowest_empty_level_on_the_mesh_from_the_vacuum_eV": [-4.56, -3.06]}, "clean slab": {"band_edges_from_the_vacuum_on_a_2x2_mesh_through_Gamma_eV": [-6.27, -3.46]}, "D3's_part_of_heaped_less_flat_which_can_jump_with_coordination_eV": 0.06}, "lone_adatom": {"binding_against_the_free_atom_eV": {"r²SCAN+rVV10": 2.98, "PBEsol": 3.66, "rev-vdW-DF2": 3.31, "HSE06+D3(BJ)": 2.76}, "in_r²SCAN+rVV10": {"each_atom's_nearest_in_the_slab_ang": ["N 2.16, N 2.17"], "heights_over_the_clean_slab's_highest_atom_but_H_ang": [1.44], "largest_move_of_a_slab_atom_but_H_ang": 0.27, "bader_charge_e": 0.31, "atoms'_Hirshfeld_moments_muB": [2.1], "moment_of_the_cell_muB": 2.0, "highest_filled_and_lowest_empty_level_on_the_mesh_from_the_vacuum_eV": [-4.54, -3.85]}}, "free_atom's_unpaired_electrons": {"r²SCAN+rVV10": 4.0, "PBEsol": 4.0, "rev-vdW-DF2": 4.0, "HSE06+D3(BJ)": 4.0}, "bulk_metal_cohesive_energy_eV": {"r²SCAN+rVV10": 6.67, "PBEsol": 7.77, "rev-vdW-DF2": 7.16}, "clean_slab_in_r²SCAN+rVV10": {"band_edges_from_the_vacuum_on_a_2x2_mesh_through_Gamma_eV": [-5.87, -3.91]}, "other_runs": "Those of the lone adatom, the clean slab and the other references are in this pair's record of two atoms, and each smaller cluster's in its own.", "notes_on_the_results": {"doubts": ["The lone adatom is only metastable. A separate search found one that stretches or opens a bond of the surface, and is more strongly bound by 0.11 eV in r²SCAN+rVV10 (4% of its binding).", "With 4 Ru a learned potential gave a lower structure that came too near its periodic image, such as an endless chain, so a larger cell may hold a lower and longer shape.", "The program questioned the state or energy of the flat cluster in HSE06+D3(BJ) (misaligned_moment) and the heaped cluster in HSE06+D3(BJ) (dispersion_reference_change)."]}, "run_times": ["relaxations with a learned potential, and not DFT, 5 runs (100 atoms): 1 to 18 s each on one shared H100.", "search for a cluster's structures on the learned potential PET-MAD-S v1.6.0 (100 atoms): 926 s on 8 vCPUs (AMD EPYC).", "search for a cluster's structures on the learned potential PET-OMat-S v1.0.0 (100 atoms): 734 s on 8 vCPUs (AMD EPYC).", "r²SCAN+rVV10 points of a first look at a cluster, in the DFT code, 6 runs (100 atoms): 309 to 938 s each on 8 vCPUs (AMD EPYC, Intel Xeon).", "r²SCAN+rVV10 points of a first look at a cluster (first steps chosen on PET-MAD-S v1.6.0, corrected to them), in the DFT code, 10 runs (100 atoms): 304 to 1,241 s each on 8 vCPUs (AMD EPYC, Intel Xeon).", "r²SCAN+rVV10 points of a first look at a cluster (first steps chosen on PET-OMat-S v1.0.0, corrected to them), in the DFT code, 4 runs (100 atoms): 374 to 502 s each on 8 vCPUs (AMD EPYC, Intel Xeon).", "r²SCAN+rVV10 points that relax a cluster (first steps chosen on PET-MAD-S v1.6.0, corrected to them), in the DFT code, 4 runs (100 atoms): 30 to 45 s each on one H100.", "r²SCAN+rVV10 points that relax a cluster, in the DFT code, 2 runs (100 atoms): 19 to 44 s each on one H100.", "r²SCAN+rVV10 points that relax a cluster (first steps chosen on PET-OMat-S v1.0.0, corrected to them), in the DFT code (100 atoms): 30 s on one H100.", "r²SCAN+rVV10 points that relax a cluster, with the search for lower states, in the DFT code (100 atoms): 35 s on one H100.", "r²SCAN+rVV10 points that relax a cluster, with the search for lower states (first steps chosen on PET-MAD-S v1.6.0, corrected to them), in the DFT code, 3 runs (100 atoms): 54 to 63 s each on one H100.", "PBEsol points that relax a cluster, with the search for lower states (first steps chosen on PET-MAD-S v1.6.0, corrected to them), in the DFT code, 2 runs (100 atoms): 73 to 78 s each on one H100.", "rev-vdW-DF2 points that relax a cluster, with the search for lower states (first steps chosen on PET-MAD-S v1.6.0, corrected to them), in the DFT code, 2 runs (100 atoms): 55 to 62 s each on one H100.", "HSE06+D3(BJ) single point of a cluster on its slab, with the search for lower states, in the DFT code, 2 runs (100 atoms): 200 to 269 s each on one H100.", "r²SCAN+rVV10 single points of a cluster lifted off its slab, with the search for lower states, in the DFT code, 2 runs (4 atoms): 17 to 22 s each on one H100."]}